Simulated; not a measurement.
{"formula": "Tb4OsBr4", "space_group": "C2/c", "property": "Bader charges", "method": {"name": "r²SCAN+rVV10, with Bader's analysis of the density", "program": "our DFT code", "known_error": "In our tests on ten compounds of lanthanides with 4f in the core, our DFT code's charge on the lanthanide was 0.03 to 0.08 e higher than VASP's, and no other element's differed by more."}, "notes": ["A Bader charge is not an oxidation state: in a salt it's usually smaller, and in an alloy it also counts how the atoms share the space.", "Our own script averages the atoms' charges, and gives any maximum of the density on a bond between two like atoms of a non-metal or metalloid to those atoms.", "The values leave out spin–orbit coupling.", "The remaining notes are on the crystal's structure and ground state.", "Tb is calculated as trivalent, with its 4f electrons held in the core, so their moment and levels are left out. Its PAW file is pslibrary's, regenerated with an added f projector that was set by agreement with VASP.", "With spin–orbit coupling a gap in r²SCAN+rVV10 is usually too narrow, so it needn't be nearer the real one than the gap without.", "The ground state's values with spin–orbit coupling are our DFT code's without it, plus the changes that VASP finds in r²SCAN, since our DFT code can't add it with our PAW files that hold 4f electrons in the core."], "caution": "The crystal's structure or ground state is in some doubt; see the notes after the results.", "structure": {"cell": {"a": 12.574, "b": 12.449, "c": 6.536, "beta": 90.89}, "sites": [["Tb", "8f", 0.0766, 0.1757, 0.4906], ["Tb", "8f", 0.1744, 0.0767, 0.009], ["Os", "4e", 0, 0.9952, 0.25], ["Br", "8f", 0.1168, 0.3038, 0.0867], ["Br", "8f", 0.1952, 0.3884, 0.5888]], "relaxed_in": "r²SCAN+rVV10", "starting_structure": "a guess, made by putting other elements into another crystal's structure, and relaxing or resizing it with learned potentials"}, "values": {"mean_charges_e": {"Tb": 1.5, "Os": -2.88, "Br": -0.78}, "mean_basin_volumes_Å3": {"Tb": 19.0, "Os": 33.8, "Br": 34.5}}, "ground_state": {"method": "r²SCAN+rVV10", "program": "our DFT code", "energy_above_hull_meV_per_atom": 0, "magnetic_order_without_4f_moments": "none"}, "notes_on_the_results": {"notes": ["The basins leave out 3% of the cell, where the density is under 0.001 electrons per bohr³.", "The remaining notes are on the crystal's structure and ground state.", "The ground state's band edges weren't searched for again with spin–orbit coupling, so its gap with that may be too wide.", "At its size, the gap in r²SCAN+rVV10 is typically 20 to 40% too narrow, by our tests, and can be under half the real one."]}, "run_times": {"this_property": ["Our DFT code, r²SCAN+rVV10 single point with Bader charges (18 atoms, 72 k-points): 35 s on 16 vCPUs (Intel Xeon)."]}}